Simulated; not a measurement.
{"reaction": "Hf(CH3)2Cp2 + Si(OH)2(OSiH3)2 → Hf(OSi(OH)(OSiH3)2)(CH3)Cp2 + CH4", "site": "Si(OH)2(OSiH3)2 stands for a geminal silanol. The surface is silica.", "what": "Exchange. It breaks Hf–C and H–O, and makes Hf–O and H–C.", "abbreviations": {"Cp": "cyclopentadienyl, C5H5"}, "about": "In area-selective deposition, unwanted growth often starts at a few sites or flaws of the surface that should stay bare. This is one first reaction at such a site, of a precursor, a fragment of one, an inhibitor, a co-reactant or a by-product. The second reactant is a small molecule that stands for one site of a surface, and its other groups only cap the bonds that would go on into the solid. It's free in the gas, so it lacks the solid's stiffness, crowding and neighbouring sites, and a cap that bends round and binds can set a value or a trend. Each molecule is taken as a monomer, though some dimerise, as many of Al's do. The entropies and rates are those of two free molecules, so they don't give a chance of sticking to a surface. The reaction was listed by rule, so the same pair may react faster in another way, and its molecules may never have been made. A complex may be held by a cap, and needn't be the lowest. Formulas show which atoms were joined at the start, and no multiple bonds.", "method": {"program": "PySCF 2.15.1, in Gaussian basis sets with density fitting. Elements beyond Kr have scalar-relativistic core potentials, and lighter ones no relativity.", "search": "The learned potential OrbMol-v2 searched each molecule's shapes, conformers and spins. It sought the path from random guesses with the bonds half made, and by drawing the free molecules together, and followed each saddle down on both sides. Isomers of one complex are taken to interconvert freely.", "structures": "The lowest few forms of each molecule and the lowest path's saddles were relaxed in ωB97X-D3(BJ), in def2-TZVP with def2-SVP on C and H. So were that path's intermediates, and the reactants' complex and the deepest one where the potential binds them by over 34 kJ/mol, in one whole spin. That functional also gave the harmonic vibrations (by finite differences), the dipoles, the Mayer bond orders and the Hirshfeld charges, whose free atoms are spherical, spin-restricted Hartree–Fock ones.", "energies": "Single points on those structures in def2-TZVPD, with no counterpoise correction. ωB97M-V is the main method, and each molecule has the spin that is lowest in it. Open shells are unrestricted, and so is a singlet saddle, pair's complex or molecule with a partly filled d shell, where ωB97X-D3(BJ) finds that lower. Those states were tested for stability only in that functional, from which the others start. The d⁰ molecules of Cr, Ru and Os were tested too, unless a doubt says otherwise, but are taken as open shells only where all four functionals prefer that by 8 kJ/mol or more, since exact exchange favours it. Other singlet molecules are restricted and untested. r²SCAN has no exact exchange, and usually puts barriers too low. Spin–orbit coupling is left out, but for the levels of free O, OH and halogen atoms, which are from separate first-order PBE0 runs in our DFT code.", "thermal_terms": "Ideal gases at 1 bar, of rigid rotors with unscaled harmonic vibrations, each in one conformer. The entropy of modes under about 100 cm⁻¹ is damped by Grimme's formula. All the methods share these terms.", "rates": "Transition-state theory from the free reactants over each saddle, with Eckart's tunnelling. That is in series with their meeting, as hard spheres 5 Å across, and with the products' parting, by detailed balance with such a meeting (or for a single product, with its falling apart at kT/h). They're forward rates, in the limit of high pressure, with any complex in a steady state. An error of 10 kJ/mol changes one eightfold at 300 °C. The shared entropies' error can be tenfold too, and isn't in the spread."}, "known_errors": ["Against measurements on small molecules, ωB97M-V missed three of our five marks. Its reaction enthalpies are off by 7 kJ/mol on average (8%) in 27 cases with no transition metal, which passed, and by 20 (24%) in 14 with one, which missed. Its 16 rates of abstraction are off threefold on average, which passed. Its 12 other rates are off twentyfold, and their changes between like cases by 106%, which missed. The worst are its only two of transition metals: Ti(NMe2)4 with NH3 is ten million times too slow, for no known reason, and Fe(CO)4 with H2, which changes spin, 20,000 times too fast. Its 20 activation energies are off by 7 kJ/mol (42%), which missed. In that order CCSD(T), which lacks that Ti case, is off by 6%, 16%, elevenfold, eightfold and 21%. Four more cases have no calculated rate. Nearly all the rates are of silanes and germanes, and none is of Mo, W, Ru, Rh or Ir, nor of an exchange between centres, a silylation, an addition to an oxo or a transfer of O.", "In 47 random cases with a rate, most of them small, a separate search from other random starts gave one over ten times higher in 1 (2%), by 300,000 times, and over ten times lower in 2.", "DFT refines only the potential's lowest saddle for a stage, unless that fails. ", "No site's model was checked against a measurement on a surface. So a small difference between two sites may be chance."], "molecules": {"Hf(CH3)2Cp2": {"spin": "singlet", "reacting_bonds": ["Hf–C 2.25 Å, order 1.07"], "charges_e": ["Hf +0.53"], "dipole_D": 1.9, "symmetry_number": 2}, "Si(OH)2(OSiH3)2": {"spin": "singlet", "reacting_bonds": ["H–O 0.96 Å, order 0.93"], "dipole_D": 1.16, "symmetry_number": 1}, "Hf(OSi(OH)(OSiH3)2)(CH3)Cp2": {"spin": "singlet", "reacting_bonds": ["Hf–O 1.99 Å, order 0.86"], "charges_e": ["Hf +0.59"], "dipole_D": 2.12, "symmetry_number": 1}, "CH4": {"spin": "singlet", "reacting_bonds": ["H–C 1.10 Å, order 1.00"], "dipole_D": 0.0, "symmetry_number": 12}}, "reaction_enthalpy_at_298_K_kJ_mol": {"ωB97M-V": -206.6, "PW6B95-D3(BJ)": -213.0, "PBE0-D3(BJ)": -203.3, "r²SCAN-D4": -207.6, "range": "9.7 kJ/mol, 5% of their mean size", "signs": "agree"}, "of_which_zero_point_kJ_mol": 3.6, "reaction_entropy_at_298_K_J_mol_K": -73.8, "ωB97M-V_reaction_free_energy_at_1_bar_kJ_mol": {"100 °C": -178.4, "200 °C": -169.9, "300 °C": -161.1, "400 °C": -152.0}, "paths": [{"whole_spin": "singlet", "tries": 224, "path": "The lowest found. A lower one may exist.", "stages": [{"saddle_between": "the reactants' complex and the products' complex, by descents on the potential, whose saddle is like this one", "imaginary_mode_cm-1": "398i", "enthalpy_over_the_free_reactants_at_298_K_kJ_mol": {"ωB97M-V": 1.7, "PW6B95-D3(BJ)": -6.4, "PBE0-D3(BJ)": -3.5, "r²SCAN-D4": -4.9, "range": "8.1 kJ/mol, of values near zero", "signs": "too near zero to tell"}, "of_which_zero_point_kJ_mol": 5.0, "entropy_at_298_K_J_mol_K": -229.6, "parting": ["Hf–C 2.51 Å, order 0.72", "H–O 1.07 Å, order 0.59"], "forming": ["Hf–O 2.33 Å, order 0.32", "H–C 1.55 Å, order 0.31"], "other_bonds_between_the_two": ["Hf–H 2.21 Å, order 0.13"], "charge_on_the_first_reactants_atoms_e": 0.07, "structure_Å": "Hf 0.00 0.00 0.00; C 0.27 -2.08 1.38; H -0.12 -2.16 2.41; H 1.35 -1.89 1.49; H 0.19 -3.09 0.94; C -1.74 1.18 -0.96; H -1.42 2.05 -1.56; H -2.32 0.53 -1.64; H -2.42 1.58 -0.19; C 0.22 -0.17 -2.51; H -0.55 0.28 -3.14; C 0.24 -1.49 -2.02; H -0.52 -2.25 -2.20; C 1.43 -1.67 -1.27; H 1.74 -2.58 -0.78; C 2.12 -0.44 -1.25; H 3.07 -0.25 -0.75; C 1.37 0.50 -2.01; H 1.64 1.54 -2.21; C 0.32 0.71 2.40; H 0.05 0.01 3.19; C 1.58 0.80 1.76; H 2.46 0.19 1.98; C 1.51 1.85 0.81; H 2.32 2.18 0.16; C 0.20 2.38 0.84; H -0.18 3.18 0.21; C -0.53 1.67 1.83; H -1.58 1.83 2.08; O -4.43 -0.34 0.02; H -4.06 0.34 -0.55; Si -3.39 -1.04 1.05; O -1.94 -1.25 0.33; H -1.13 -1.71 0.84; O -3.20 -0.17 2.41; Si -3.05 -0.52 4.01; H -2.56 0.70 4.69; H -4.36 -0.91 4.58; H -2.08 -1.62 4.21; O -4.02 -2.47 1.49; Si -4.91 -3.63 0.74; H -6.35 -3.26 0.76; H -4.72 -4.90 1.48; H -4.46 -3.80 -0.67"}], "lowest_complexes_found": [{"what": "the reactants' complex", "enthalpy_over_the_free_reactants_at_298_K_kJ_mol": {"ωB97M-V": -30.6, "PW6B95-D3(BJ)": -32.9, "PBE0-D3(BJ)": -31.9, "r²SCAN-D4": -27.9, "range": "5.0 kJ/mol, 16% of their mean size", "signs": "agree"}, "entropy_at_298_K_J_mol_K": -199.6, "parting": ["Hf–C 2.27 Å, order 1.01", "H–O 0.97 Å, order 0.88"], "forming": ["Hf–O 4.10 Å, order 0.00", "H–C 2.15 Å, order 0.09"], "charge_on_the_first_reactants_atoms_e": 0.05}]}], "rates": {"°C": [100, 200, 300, 400], "log10_rate_constant_cm3_per_molecule_and_s": {"ωB97M-V": [-18.7, -18.6, -18.6, -18.5], "PW6B95-D3(BJ)": [-17.6, -17.8, -17.9, -17.9], "PBE0-D3(BJ)": [-18.2, -18.2, -18.2, -18.2], "r²SCAN-D4": [-17.8, -17.9, -18.0, -18.0], "range": [1.1, 0.8, 0.7, 0.6]}, "ωB97M-V_log10_chance_per_collision": [-9.1, -9.0, -9.0, -9.0], "ωB97M-V_limited_at_300_°C_by": "a saddle", "ωB97M-V_tunnelling_factor_at_the_highest_saddle": [1.1, 1.1, 1.0, 1.0]}, "run_times": ["search over shapes, conformers and spins, with the learned potential OrbMol-v2, 2 runs (29 to 39 atoms): 193 to 582 s each on 16 vCPUs (AMD EPYC).", "ωB97X-D3(BJ) relaxations and vibrations, and single points in four functionals, in PySCF, 2 runs (15 to 29 atoms): 1,181 to 4,411 s each on 8 vCPUs (AMD EPYC).", "search over shapes, conformers and spins, with the learned potential OrbMol-v2, 2 runs (5 to 15 atoms): 9 to 82 s each on 4 vCPUs (AMD EPYC, Intel Xeon).", "ωB97X-D3(BJ) relaxations and vibrations, and single points in four functionals, in PySCF (39 atoms): 21,345 s on 32 vCPUs (AMD EPYC).", "ωB97X-D3(BJ) relaxations and vibrations, and single points in four functionals, in PySCF (5 atoms): 15 s on 4 vCPUs (AMD EPYC).", "search for a reaction's path, with the learned potential OrbMol-v2 (44 atoms): 5,098 s on 16 vCPUs (AMD EPYC).", "ωB97X-D3(BJ) saddle search and vibrations, and single points in four functionals, in PySCF (44 atoms): 16,628 s on 32 vCPUs (AMD EPYC).", "ωB97X-D3(BJ) relaxation of a complex, its vibrations, and single points in four functionals, in PySCF (44 atoms): 11,399 s on 32 vCPUs (AMD EPYC).", "search for a reaction's path, with the learned potential OrbMol-v2 (44 atoms): 2,315 s on 32 vCPUs (AMD EPYC)."]}